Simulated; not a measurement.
{"formula": "GaNb4Te6Se2", "space_group": "Imm2", "property": "band gap", "method": {"name": "HSE06, without phonons or spin–orbit coupling", "program": "dft", "known_error": "We have no test on such magnets, and in our tests on 44 magnetic insulators of 3d metals HSE06 missed the measured gap by 0.7 eV on average."}, "notes": ["The least direct gap is taken within one spin.", "Spin–orbit coupling, which is left out, may narrow this gap.", "In our tests on 257 tellurides, it took 0.2 eV off the gap in the median, and up to 0.6.", "HSE06's band edges were sought on its k-mesh, at points where the ground state's bands lie at or near their edges, and where its own levels pointed to a narrower gap. So a place that symmetry doesn't fix is usually taken from those bands, and is only rough.", "An atomic sphere holds only a third to three quarters of a 4d or 5d ion's spin.", "Coordinates of k are in the reciprocal axes of the conventional cell.", "The remaining notes are on the crystal's structure and ground state.", "r²SCAN+rVV10 can choose the wrong magnetic order, or give one to a crystal that really has none."], "caution": "Some of these results are doubtful; see the notes after them.", "values": {"band_gap_eV": 0.62, "gap_type": "indirect", "valence_top_at": "near k = (0, 0, 0.44)", "conduction_bottom_at": "zone-boundary point k = (0, 0, 1)", "least_direct_gap_eV": 0.69, "least_direct_gap_at": "near k = (0, 0, 0.74)", "band_gap_with_spin_orbit_eV": null, "sizes_of_the_largest_moments_within_atomic_spheres_μB": {"Nb": 0.25}}, "structure": {"cell": {"a": 7.748, "b": 7.928, "c": 11.022}, "sites": [["Ga", "2a", 0, 0, 0], ["Nb", "4c", 0.1863, 0, 0.4145], ["Nb", "4d", 0, 0.2121, 0.6073], ["Te", "4c", 0.2646, 0, 0.1466], ["Te", "4c", 0.2678, 0, 0.6575], ["Te", "4d", 0, 0.2787, 0.8757], ["Se", "4d", 0, 0.2621, 0.3819]], "relaxed_in": "r²SCAN+rVV10", "starting_structure": "a guess, made by putting other elements into another crystal's structure, and relaxing or resizing it with learned potentials"}, "ground_state": {"method": "r²SCAN+rVV10", "program": "dft", "energy_above_hull_meV_per_atom": 0, "band_gap_eV": 0.19, "band_gap_with_spin_orbit_eV": 0.17, "magnetic_order": "ferromagnetic"}, "notes_on_the_results": {"notes": ["Both edges belong to the majority spin.", "HSE06 can hold up moments and open a false gap in a compound of a 4d or 5d metal that is really a metal, as many ruthenates and molybdates are.", "HSE06 with spin–orbit coupling isn't set up here for magnets. The change that the coupling makes in r²SCAN+rVV10 would leave a gap of 0.60 eV, but what it does to this partly filled shell there needn't hold in HSE06."]}, "run_times": {"this_property": ["HSE06 single point with band energies, 4 runs (13 atoms, 3×3×3 k-mesh, spin-polarised): from 85 s to 2.9 min (both of those: bands at 7 k-points) on 16 vCPUs (AMD EPYC), summing to 7.5 min.", "PBEsol+U single point, 8 runs (13 atoms, 2×2×2 k-mesh, spin-polarised): 21 s to 2.1 min each on 4 vCPUs (AMD EPYC), summing to 8.7 min.", "PBEsol+U search for the lowest filling of the orbitals (13 atoms, 2×2×2 k-mesh, spin-polarised, light settings): 4.4 min on 4 vCPUs (AMD EPYC).", "PBEsol+U single point (13 atoms, 2×2×2 k-mesh, spin-polarised): 9 s on 4 vCPUs (AMD EPYC).", "Together these used 2.9 vCPU-hours."]}}